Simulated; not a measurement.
{"title": "Ordered monolayers of R–SH (R = biphenyl-4-yl) on bare monoclinic HfO₂(001)", "method": "Plane-wave PAW DFT in VASP 6.6.1, at 0 K with no vibrations. rev-vdW-DF2 relaxed the structures, and r²SCAN+rVV10, optB88-vdW and BEEF-vdW are single points on those. The three vdW-DFs use VASP's recommended PAW datasets at 500 eV, and r²SCAN+rVV10 harder ones at 600 eV. The single points have real-space projectors, a dipole correction and on a metal a finer mesh of k-points than the relaxations. Smearing is Gaussian, of 0.15 eV on a metal and otherwise 0.03, and energies are extrapolated to none. At each density, rigid molecules with extended chains were packed from random starts, the learned potential PET-MAD-S with D3 relaxed and varied the best of those, and DFT relaxed the lowest few. The free molecule is the lowest of up to four conformers, with its chain extended. A second search on the potential began from the lowest arrangements of the heads and their protons that it had found with ethyl tails.", "known_errors": "This kind of calculation missed our marks against measured monolayers, each of which was compared at its measured density, or else at the one with the lowest energy per molecule. For 33 layers the change of work function was off by 0.5 to 0.6 eV (69 to 87%, by the functional), mostly too negative, which is about as poor as guessing one value. Only 8 of those were measured from a clean face, and there rev-vdW-DF2 was off by 0.4 eV (56%). The tilts of 22 were off by 23° (109%), mostly too large. The thicknesses of 13 were off by 18%, and the densities of 18 by 19%, both mostly too small. The energies are unchecked. A second, harder search of 55 random layers found a packing over 0.1 eV lower for 3 of them, by up to 0.3 eV (16%). It moved their changes of work function, which depend strongly on the packing, by about 0.14 eV (12%) on average, and by up to 1.6 eV. Finer k-points moved 16 layers' energies by at most 0.02 eV (0.3% on average). The layer is a perfect crystal with at most three molecules in its cell, on a flat face. So small a cell can space the heads unevenly, which overstates a layer's crowding. A real layer has disordered chains, domains and pinholes, and may rebuild the face, as thiolates do on Cu, Ag and Au by binding adatoms. The search started from the stated form of the head, with acidic protons free to move, so another form may be lower. No barrier to forming the layer, or to its falling apart, was calculated. The energies leave out the entropy that a gas loses on binding, and any solvent, so they don't by themselves say which density forms. ", "face": {"name": "bare monoclinic HfO₂(001)", "made": "The slab was cut from the bulk crystal, with 4 trilayers, of which the lowest is held. Its back is bare and relaxed. It keeps the lattice constants of r²SCAN+rVV10, and was relaxed again in each layer's own cell.", "reference": "In some cells the clean face takes another form, which in rev-vdW-DF2 lowers its energy by 0.26 eV per nm², and changes its work function by +0.32 eV. The energies and changes of work function all count from that form, whose gain per area and vacuum level are from runs in one such cell."}, "molecule": {"formula": "C₁₂H₁₀S", "smiles": "Sc1ccc(cc1)c1ccccc1", "R": "biphenyl-4-yl"}, "equation": "R–SH → RS* + H*", "notation": "* marks what is on the face, and a negative energy is downhill from the clean face and the gas. The H* is on one of the face's anions. A tilt is from the face's normal, and the thickness runs from the clean face's highest atom to each molecule's highest, both other than H, and is averaged over the cell's molecules. The change of work function is that of the vacuum level over the face, against that under the slab. It leaves out band bending.", "layers": [{"molecules_per_nm²": 3.79, "area_per_molecule_Å²": 26.4, "molecules_in_the_cell": 2, "k_points": "3×3", "energy_of_the_equation_per_molecule_eV": {"rev-vdW-DF2": -1.97, "r²SCAN+rVV10": -2.25, "optB88-vdW": -2.29, "BEEF-vdW": -1.23}, "energy_per_area_in_rev-vdW-DF2_eV_per_nm²": -7.5, "change_of_work_function_eV": {"rev-vdW-DF2": -1.6, "r²SCAN+rVV10": -1.6, "optB88-vdW": -1.6, "BEEF-vdW": -1.52}, "tilt_of_each_tail_degrees": [41, 40], "thickness_Å": 7.8, "each_molecule's_bonds_to_the_face_Å": ["S–Hf 2.60, S–Hf 3.00", "S–Hf 2.61, S–Hf 2.96"], "packings_relaxed_with_the_potential": 405, "DFT's_other_packings_above_it_eV_per_molecule": [0.0, 0.08, 0.09]}, {"molecules_per_nm²": 2.53, "area_per_molecule_Å²": 39.6, "molecules_in_the_cell": 2, "k_points": "2×3", "energy_of_the_equation_per_molecule_eV": {"rev-vdW-DF2": -2.12, "r²SCAN+rVV10": -2.37, "optB88-vdW": -2.44, "BEEF-vdW": -1.63}, "energy_per_area_in_rev-vdW-DF2_eV_per_nm²": -5.4, "change_of_work_function_eV": {"rev-vdW-DF2": -0.89, "r²SCAN+rVV10": -0.88, "optB88-vdW": -0.89, "BEEF-vdW": -0.82}, "tilt_of_each_tail_degrees": [51, 69], "thickness_Å": 6.2, "each_molecule's_bonds_to_the_face_Å": ["S–Hf 2.54", "S–Hf 2.53"], "packings_relaxed_with_the_potential": 373, "DFT's_other_packings_above_it_eV_per_molecule": [0.02, 0.04, 0.15], "notes_on_the_results": {"doubts": ["One of the face's O has moved by 1.9 Å under the layer, and the values include that change of the face."]}}], "between_the_densities": {"molecules_per_nm²_with_the_lowest_energy_per_molecule": {"rev-vdW-DF2": 2.53, "r²SCAN+rVV10": 2.53, "optB88-vdW": 2.53, "BEEF-vdW": 2.53}, "one_density_is_within_0.05_eV_of_the_lowest_in_every_method": true, "energy_of_each_added_molecule_eV": {"from 2.53 to 3.79 per nm²": {"rev-vdW-DF2": -1.7, "r²SCAN+rVV10": -2.0, "optB88-vdW": -2.0, "BEEF-vdW": -0.4}}, "note": "An added molecule's energy is a small difference between two layers, which magnifies their errors several times."}, "structure_of_one_layer": {"molecules_per_nm²": 3.79, "cell_Å": [[-5.089, 5.184, 0.0], [-5.089, -5.184, 0.0], [0.0, 0.0, 42.0]], "atoms_Å": ["O -6.14 -1.50 1.00 held", "O -3.80 1.03 1.26 held", "Hf -7.37 -0.23 1.89 held", "Hf -4.98 2.40 2.10 held", "O -8.63 -1.51 2.67 held", "O -1.46 1.30 3.00 held", "O -6.24 -1.22 3.57", "O -4.23 1.62 4.02", "Hf -7.70 -2.38 4.46", "Hf -0.34 0.22 4.83", "O -8.91 -0.97 5.25", "O -1.92 1.29 5.75", "O -6.56 -1.36 6.15", "O -4.68 0.92 6.72", "Hf -8.10 -0.23 7.08", "Hf -5.88 -2.83 7.50", "O -4.20 3.51 7.84", "O -2.32 1.24 8.41", "O -6.96 -1.28 8.78", "O -5.10 -3.49 9.42", "Hf -3.48 2.88 9.74", "Hf -1.13 0.13 10.05", "O -4.57 4.33 10.46", "O -2.57 1.42 10.95", "O -6.14 3.69 1.00 held", "O -8.89 1.03 1.26 held", "Hf -2.28 -0.23 1.89 held", "Hf -4.98 -2.79 2.10 held", "O -3.54 -1.51 2.67 held", "O -6.55 1.30 3.00 held", "O -6.24 3.97 3.57", "O -4.23 -3.56 4.02", "Hf -2.61 -2.37 4.46", "Hf -5.43 0.22 4.83", "O -3.82 -0.97 5.25", "O -7.01 1.30 5.75", "O -1.47 -1.36 6.16", "O -4.68 -4.26 6.72", "Hf -3.01 -0.23 7.08", "Hf -5.88 2.36 7.50", "O -4.20 -1.68 7.84", "O -7.40 1.24 8.41", "O -1.87 -1.28 8.79", "O -5.10 1.71 9.41", "Hf -3.49 -2.29 9.76", "Hf -6.23 0.16 10.04", "O -4.59 -0.84 10.44", "O -7.67 1.43 10.95", "S -7.25 -1.03 12.12", "C -6.20 -1.93 13.23", "C -5.35 -3.02 12.94", "C -4.71 -3.73 13.95", "C -4.87 -3.37 15.30", "C -5.68 -2.25 15.58", "C -6.33 -1.55 14.58", "C -4.27 -4.13 16.42", "C -4.04 -3.50 17.67", "C -3.60 -4.23 18.77", "C -3.36 -5.61 18.65", "C -3.54 -6.23 17.41", "C -3.99 -5.50 16.31", "H -5.18 -3.30 11.90", "H -4.07 -4.57 13.68", "H -5.85 -1.94 16.62", "H -6.96 -0.71 14.83", "H -4.20 -2.43 17.77", "H -3.44 -3.72 19.72", "H -3.02 -6.19 19.51", "H -3.35 -7.30 17.31", "H -4.18 -6.02 15.37", "S -2.22 -1.04 12.12", "C -1.33 -2.09 13.24", "C -1.79 -2.03 14.56", "C -1.17 -2.75 15.57", "C -0.07 -3.58 15.30", "C 0.36 -3.69 13.96", "C -0.26 -2.95 12.95", "C 0.62 -4.26 16.42", "C 2.00 -4.54 16.37", "C 2.67 -5.07 17.48", "C 1.97 -5.32 18.66", "C 0.60 -5.08 18.72", "C -0.07 -4.56 17.61", "H -2.64 -1.39 14.80", "H -1.52 -2.63 16.59", "H 1.16 -4.39 13.70", "H 0.09 -3.04 11.92", "H 2.57 -4.30 15.47", "H 3.74 -5.26 17.42", "H 2.50 -5.72 19.53", "H 0.04 -5.29 19.63", "H -1.14 -4.39 17.67", "H -2.59 1.44 11.93", "H -7.70 1.43 11.93"]}, "run_times": ["rev-vdW-DF2 relaxation of a molecule in VASP, with the learned potential PET-MAD-S choosing the steps (23 atoms): 359 s on 32 vCPUs (AMD EPYC).", "single points of a molecule in VASP, in rev-vdW-DF2, optB88-vdW, BEEF-vdW (23 atoms): 350 s on 32 vCPUs (AMD EPYC).", "single points of a molecule in VASP, in r²SCAN+rVV10 (23 atoms): 216 s on 32 vCPUs (Intel Xeon).", "search over packings with the learned potential PET-MAD-S and D3, 12 runs (66 to 118 atoms): 448 to 1,258 s each on 32 vCPUs (AMD EPYC, Intel Xeon).", "rev-vdW-DF2 relaxation in VASP, with the learned potential PET-MAD-S choosing the steps, 10 runs (72 to 118 atoms): 400 to 2,438 s each on 32 vCPUs (AMD EPYC, Intel Xeon).", "rev-vdW-DF2 relaxation in VASP, with the learned potential PET-MAD-S choosing the steps, 3 runs (48 atoms): 367 to 795 s each on 16 vCPUs (AMD EPYC).", "single points in VASP, in rev-vdW-DF2, optB88-vdW, BEEF-vdW, 3 runs (72 to 118 atoms): 523 to 1,392 s each on 32 vCPUs (AMD EPYC).", "single points in VASP, in r²SCAN+rVV10, 4 runs (48 to 118 atoms): 788 to 1,646 s each on 32 vCPUs (AMD EPYC).", "single points in VASP, in rev-vdW-DF2, with spin, 2 runs (94 to 118 atoms): 728 to 1,078 s each on 32 vCPUs (AMD EPYC).", "single points in VASP, in rev-vdW-DF2, optB88-vdW, BEEF-vdW (48 atoms): 1,299 s on 16 vCPUs (AMD EPYC)."]}